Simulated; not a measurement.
{"series": "Ar at the grain boundaries of Ru (hcp)", "what_changes": "the boundary", "about": "These values are gathered from the members' own records, and the series may have further members that aren't given here. A pair of members is compared in the methods that have both. The methods disagree on it if two put it in opposite orders, each by more than any stated margin, and it's otherwise too close to tell if one is within that margin. Signs are counted likewise. A percentage is null where the mean size is within the margin. Agreement between methods doesn't show that they're right.", "quantities": [{"quantity": "segregation energy, in eV: the guest's lowest form at the boundary less its lowest in the bulk, so negative where it's bound", "methods_and_checks": ["r²SCAN relaxations, from a learned potential's search, with the other methods as single points on those structures, scaled to their own lattices. They're at 0 K, with one guest in a small periodic cell. In our tests on 14 cases in metals, twice the area moved the lowest segregation energy by 0.04 eV on average (6% of the mean size, and at most 0.20 eV), and the change in the work of separation by 0.05 eV on average (5% of the mean size, and at most 0.39 eV). Harder searches on other potentials found a form over 0.05 eV lower, in the bulk or at the boundary, in none of 40 random cases, and on the faces in 1 of 40. This sort missed its lab check, of segregation energies in metals. Differences between guests' enthalpies in one metal were off by 0.43 eV, or 139% of their measured size. The median of three of our higher-energy boundaries stood for a polycrystal. Ours is the lowest site's energy at 0 K, while a measurement is made hot, and averages over many sites."], "members": [{"member": "(10-11)[1-210] symmetric tilt boundary", "r²SCAN": -0.96, "PBEsol": -0.9, "RPBE": -0.86}, {"member": "(10-12)[1-210] symmetric tilt boundary", "r²SCAN": -1.56, "PBEsol": -1.41, "RPBE": -1.46}, {"member": "Σ7 (21-30)[0001] symmetric tilt boundary", "r²SCAN": -3.22, "PBEsol": -3.0, "RPBE": -3.0}], "agreement": {"margin": 0.05, "all methods": {"on_each_member's_sign": {"agree": 3, "disagree": 0}, "on_each_pair's_order": {"agree": 3, "disagree": 0}}, "PBEsol against r²SCAN": {"on_each_member's_sign": {"agree": 3, "disagree": 0}, "on_each_pair's_order": {"agree": 3, "disagree": 0}, "mean_difference": 0.143, "mean_absolute_difference_as_percent_of_the_mean_size": 7.5, "mean_absolute_difference_in_changes_between_members_as_percent_of_their_mean_size": 7.1}, "RPBE against r²SCAN": {"on_each_member's_sign": {"agree": 3, "disagree": 0}, "on_each_pair's_order": {"agree": 3, "disagree": 0}, "mean_difference": 0.14, "mean_absolute_difference_as_percent_of_the_mean_size": 7.3, "mean_absolute_difference_in_changes_between_members_as_percent_of_their_mean_size": 5.3}}}, {"quantity": "change in the ideal work of separation, in eV for each guest, when the boundary is parted into two free faces, with the guest in its lowest form on or just under either face", "methods_and_checks": ["r²SCAN relaxations, from a learned potential's search, with the other methods as single points on those structures, scaled to their own lattices. They're at 0 K, with one guest in a small periodic cell. In our tests on 14 cases in metals, twice the area moved the lowest segregation energy by 0.04 eV on average (6% of the mean size, and at most 0.20 eV), and the change in the work of separation by 0.05 eV on average (5% of the mean size, and at most 0.39 eV). Harder searches on other potentials found a form over 0.05 eV lower, in the bulk or at the boundary, in none of 40 random cases, and on the faces in 1 of 40. This sort passed its lab check, of the sign of a guest's effect on cohesion in metals. Most of those measurements are loose, and the size of the change is unchecked."], "members": [{"member": "(10-11)[1-210] symmetric tilt boundary", "r²SCAN": -8.11, "PBEsol": -7.88, "RPBE": -8.13}, {"member": "(10-12)[1-210] symmetric tilt boundary", "r²SCAN": -7.52, "PBEsol": -7.4, "RPBE": -7.52}, {"member": "Σ7 (21-30)[0001] symmetric tilt boundary", "note": "In r²SCAN, PBEsol and RPBE, on the faces, the cell without the guest is magnetic, which may be an artefact.", "r²SCAN": -6.07, "PBEsol": -5.95, "RPBE": -6.1}], "agreement": {"margin": 0.05, "all methods": {"on_each_member's_sign": {"agree": 3, "disagree": 0}, "on_each_pair's_order": {"agree": 3, "disagree": 0}}, "PBEsol against r²SCAN": {"on_each_member's_sign": {"agree": 3, "disagree": 0}, "on_each_pair's_order": {"agree": 3, "disagree": 0}, "mean_difference": 0.157, "mean_absolute_difference_as_percent_of_the_mean_size": 2.2, "mean_absolute_difference_in_changes_between_members_as_percent_of_their_mean_size": 5.4}, "RPBE against r²SCAN": {"on_each_member's_sign": {"agree": 3, "disagree": 0}, "on_each_pair's_order": {"agree": 3, "disagree": 0}, "mean_difference": -0.0167, "mean_absolute_difference_as_percent_of_the_mean_size": 0.2, "mean_absolute_difference_in_changes_between_members_as_percent_of_their_mean_size": 1.5}}}]}